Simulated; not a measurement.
{"formula": "Ba5Hf2N6", "space_group": "P-1", "property": "elastic stiffness", "method": {"name": "r²SCAN, from the stresses under strains of about 1% with the atoms relaxed, at 0 K", "program": "dft", "known_error": "In our tests of r²SCAN on semiconductors and insulators without moments, the bulk modulus was typically 6% from the measured one (167 crystals), and the shear modulus 4%, mostly too high (57)."}, "notes": ["The constants are the independent ones, in Voigt's notation, with x along a and y in the plane of a and b.", "The first three moduli are a polycrystal's, as Hill's means of Reuss's and Voigt's bounds, and they give the sound speeds and the Debye temperature. The hydrostatic bulk modulus is a single crystal's, in the limit of zero pressure. The minimum conductivity is Cahill's estimate of what vibrations alone would carry in the same solid fully disordered, at high temperature, and isn't the crystal's.", "An elastically stable crystal can still have unstable vibrations.", "The values leave out spin–orbit coupling.", "The remaining notes are on the crystal's structure and ground state.", "The gap in r²SCAN is typically 20 to 30% too narrow, by our tests."], "values": {"bulk_modulus_GPa": 62.3, "shear_modulus_GPa": 28.1, "young_modulus_GPa": 73.3, "poisson_ratio": 0.3, "elastically_stable": true, "elastic_constants_GPa": {"C11": 108, "C12": 39.6, "C13": 41.2, "C22": 118, "C23": 42.3, "C33": 91.4, "C44": 29.0, "C55": 29.7, "C66": 23.8, "C14": 0.6, "C15": 5.3, "C16": -3.1, "C24": -6.7, "C25": -4.0, "C26": -5.0, "C34": -2.0, "C35": -0.8, "C36": 4.9, "C45": 4.7, "C46": -6.8, "C56": -1.9}, "density_g_per_cm3": 6.68, "hydrostatic_bulk_modulus_GPa": 61.9, "bulk_modulus_bounds_GPa": [61.9, 62.7], "shear_modulus_bounds_GPa": [26.7, 29.5], "universal_anisotropy_index": 0.53, "bulk_over_shear_modulus": 2.22, "young_moduli_along_x_y_z_GPa": [83.3, 89.8, 66.3], "linear_compressibilities_along_x_y_z_per_TPa": [5.15, 4.49, 6.54], "longitudinal_sound_speed_km_per_s": 3.86, "transverse_sound_speed_km_per_s": 2.05, "mean_sound_speed_km_per_s": 2.29, "debye_temperature_K": 245, "minimum_lattice_thermal_conductivity_W_per_m_K": 0.57}, "structure": {"cell": {"a": 6.657, "b": 9.86, "c": 9.924, "alpha": 105.94, "beta": 102.22, "gamma": 108.61}, "sites": [["Ba", "2i", 0.0266, 0.2108, 0.038], ["Ba", "2i", 0.1291, 0.3502, 0.4406], ["Ba", "2i", 0.1838, 0.9345, 0.3965], ["Ba", "2i", 0.1885, 0.4897, 0.8642], ["Ba", "2i", 0.4359, 0.0926, 0.8726], ["Hf", "2i", 0.4268, 0.6485, 0.3087], ["Hf", "2i", 0.4627, 0.7399, 0.7037], ["N", "2i", 0.2306, 0.6653, 0.1352], ["N", "2i", 0.2388, 0.7556, 0.8115], ["N", "2i", 0.2549, 0.061, 0.1914], ["N", "2i", 0.2603, 0.1867, 0.6472], ["N", "2i", 0.2886, 0.6845, 0.4804], ["N", "2i", 0.4487, 0.4345, 0.2653]], "relaxed_in": "r²SCAN", "starting_structure": "a guess, made by putting other elements into another crystal's structure, and relaxing or resizing it with learned potentials"}, "ground_state": {"method": "r²SCAN", "program": "dft", "energy_above_hull_meV_per_atom": 0, "magnetic_order": "none"}, "run_times": {"this_property": ["r²SCAN relaxation in a fixed cell for the elastic constants, 13 runs (26 atoms, 45 k-points): from 40 s (4 steps) to 69 s (5 steps) on 16 vCPUs (AMD EPYC), summing to 12 min."]}}